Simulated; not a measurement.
{"reaction": "IrCl(CO)3 + SiH(CH3)3 → IrH(CO)3 + SiCl(CH3)3", "what": "Exchange of ligands in the gas: Cl on Ir changes places with H on the Si of SiH(CH3)3.", "about": "One reaction of two uncharged molecules in the gas. The first is a precursor for atomic layer or chemical vapour deposition, a fragment of one or the product of its earlier exchanges, and the other a co-reactant, etchant, by-product or radical that it may meet. Such reactions run where doses overlap, and are only analogues of those on a surface. The reaction was listed by rule, so the same pair may react faster in another way, and its molecules may never have been made. Each is taken as a monomer, though some, such as BH3 and many of Al's, dimerise. Formulas show which atoms are joined, and no multiple bonds.", "method": {"program": "PySCF 2.15.1, in Gaussian basis sets with density fitting. Elements beyond Kr have scalar-relativistic core potentials, and lighter ones no relativity.", "search": "The learned potential OrbMol-v2 searched each molecule's shapes, conformers and spins. It sought the path from random guesses with the bonds half made, and by drawing the free molecules together, and followed each saddle down on both sides. Isomers of one complex are taken to interconvert freely.", "structures": "The lowest few forms of each molecule and the lowest path's saddles were relaxed in ωB97X-D3(BJ), in def2-TZVP with def2-SVP on C and H. So were that path's intermediates, and the reactants' complex and the deepest one where the potential binds them by over 34 kJ/mol, in one whole spin. That functional also gave the harmonic vibrations (by finite differences), the dipoles, the Mayer bond orders and the Hirshfeld charges, whose free atoms are spherical, spin-restricted Hartree–Fock ones.", "energies": "Single points on those structures in def2-TZVPD, with no counterpoise correction. ωB97M-V is the main method, and each molecule has the spin that is lowest in it. Open shells are unrestricted, and so is a singlet saddle, pair's complex or molecule with a partly filled d shell, where ωB97X-D3(BJ) finds that lower. Those states were tested for stability only in that functional, from which the others start. The d⁰ molecules of Cr, Ru and Os were tested too, unless a doubt says otherwise, but are taken as open shells only where all four functionals prefer that by 8 kJ/mol or more, since exact exchange favours it. Other singlet molecules are restricted and untested. r²SCAN has no exact exchange, and usually puts barriers too low. Spin–orbit coupling is left out, but for the levels of free O, OH and halogen atoms, which are from separate first-order PBE0 runs in our DFT code.", "CCSD(T)": "On restricted Hartree–Fock orbitals with a frozen core, in def2-TZVPP, plus MP2's change on going to def2-QZVPP. It isn't extrapolated to a complete basis. Transition metals' outer s and p shells, and the d shells of Ga to Br and In to I, are correlated in these valence bases with no counterpoise correction, which overbinds their saddles and complexes (by up to 26 kJ/mol, or 39%, in a few tests in MP2).", "thermal_terms": "Ideal gases at 1 bar, of rigid rotors with unscaled harmonic vibrations, each in one conformer. The entropy of modes under about 100 cm⁻¹ is damped by Grimme's formula. All the methods share these terms.", "rates": "Transition-state theory from the free reactants over each saddle, with Eckart's tunnelling. That is in series with their meeting, as hard spheres 5 Å across, and with the products' parting, by detailed balance with such a meeting (or for a single product, with its falling apart at kT/h). They're forward rates, in the limit of high pressure, with any complex in a steady state. An error of 10 kJ/mol changes one eightfold at 300 °C. The shared entropies' error can be tenfold too, and isn't in the spread."}, "known_errors": ["Against measurements on small molecules, ωB97M-V missed three of our five marks. Its reaction enthalpies are off by 7 kJ/mol on average (8%) in 27 cases with no transition metal, which passed, and by 20 (24%) in 14 with one, which missed. Its 16 rates of abstraction are off threefold on average, which passed. Its 12 other rates are off twentyfold, and their changes between like cases by 106%, which missed. The worst are its only two of transition metals: Ti(NMe2)4 with NH3 is ten million times too slow, for no known reason, and Fe(CO)4 with H2, which changes spin, 20,000 times too fast. Its 20 activation energies are off by 7 kJ/mol (42%), which missed. In that order CCSD(T), which lacks that Ti case, is off by 6%, 16%, elevenfold, eightfold and 21%. Four more cases have no calculated rate. Nearly all the rates are of silanes and germanes, and none is of Mo, W, Ru, Rh or Ir, nor of an exchange between centres, a silylation, an addition to an oxo or a transfer of O.", "In 47 random cases with a rate, most of them small, a separate search from other random starts gave one over ten times higher in 1 (2%), by 300,000 times, and over ten times lower in 2.", "DFT refines only the potential's lowest saddle for a stage, unless that fails. "], "molecules": {"IrCl(CO)3": {"spin": "singlet", "reacting_bonds": ["Ir–Cl 2.33 Å, order 0.75"], "charges_e": ["Ir -0.00"], "dipole_D": 2.78, "symmetry_number": 2}, "SiH(CH3)3": {"spin": "singlet", "reacting_bonds": ["Si–H 1.49 Å, order 0.94"], "charges_e": ["Si +0.36"], "dipole_D": 0.64, "symmetry_number": 3}, "IrH(CO)3": {"spin": "singlet", "reacting_bonds": ["Ir–H 1.65 Å, order 0.78"], "charges_e": ["Ir -0.10"], "dipole_D": 0.53, "symmetry_number": 2}, "SiCl(CH3)3": {"spin": "singlet", "reacting_bonds": ["Si–Cl 2.08 Å, order 1.09"], "charges_e": ["Si +0.39"], "dipole_D": 2.32, "symmetry_number": 3}}, "reaction_enthalpy_at_298_K_kJ_mol": {"ωB97M-V": -47.4, "PW6B95-D3(BJ)": -43.6, "PBE0-D3(BJ)": -47.6, "r²SCAN-D4": -47.4, "CCSD(T)": -40.8, "range": "6.8 kJ/mol, 15% of their mean size", "signs": "agree"}, "of_which_zero_point_kJ_mol": -2.2, "reaction_entropy_at_298_K_J_mol_K": 5.8, "ωB97M-V_reaction_free_energy_at_1_bar_kJ_mol": {"100 °C": -49.8, "200 °C": -50.8, "300 °C": -51.9, "400 °C": -53.1}, "paths": [{"whole_spin": "singlet", "tries": 128, "path": "The lowest found. A lower one may exist.", "stages": [{"saddle_between": "the reactants' complex and an intermediate that of the reacting bonds has only the old Ir–Cl and the new Ir–H, by descents on the potential, whose saddle is like this one", "imaginary_mode_cm-1": "128i", "enthalpy_over_the_free_reactants_at_298_K_kJ_mol": {"ωB97M-V": 17.1, "PW6B95-D3(BJ)": 26.7, "PBE0-D3(BJ)": 12.7, "r²SCAN-D4": 16.6, "range": "14.0 kJ/mol, 77% of their mean size", "signs": "agree"}, "of_which_zero_point_kJ_mol": 3.5, "entropy_at_298_K_J_mol_K": -187.8, "parting": ["Ir–Cl 2.43 Å, order 0.61", "Si–H 1.67 Å, order 0.62"], "forming": ["Ir–H 1.70 Å, order 0.35", "Si–Cl 3.41 Å, order 0.00"], "other_bonds_between_the_two": ["Ir–Si 2.78 Å, order 0.22"], "charge_on_the_first_reactants_atoms_e": -0.06, "structure_Å": "Ir 0.00 0.00 0.00; C 0.44 0.14 1.88; O 0.70 0.29 2.97; C -1.18 -1.44 0.32; O -1.87 -2.34 0.50; C -0.68 0.24 -1.80; O -1.08 0.46 -2.84; Cl 0.02 2.43 0.06; C 3.84 -0.95 -1.20; H 4.01 -1.62 -0.34; H 3.49 -1.57 -2.04; H 4.81 -0.52 -1.49; Si 2.63 0.43 -0.79; H 1.47 -0.72 -0.47; C 3.28 1.37 0.67; H 4.27 1.79 0.41; H 3.43 0.70 1.54; H 2.61 2.19 0.96; C 2.37 1.45 -2.32; H 3.34 1.88 -2.63; H 2.00 0.84 -3.15; H 1.67 2.28 -2.14"}, {"saddle_between": "an intermediate that of the reacting bonds has only the old Ir–Cl and the new Ir–H and the products' complex, by descents on the potential, whose saddle is like this one", "imaginary_mode_cm-1": "184i", "enthalpy_over_the_free_reactants_at_298_K_kJ_mol": {"ωB97M-V": 25.5, "PW6B95-D3(BJ)": 36.4, "PBE0-D3(BJ)": 24.2, "r²SCAN-D4": 24.5, "range": "12.2 kJ/mol, 44% of their mean size", "signs": "agree"}, "of_which_zero_point_kJ_mol": 4.5, "entropy_at_298_K_J_mol_K": -186.2, "parting": ["Ir–Cl 2.44 Å, order 0.41", "Si–H 3.03 Å, order 0.00"], "forming": ["Ir–H 1.62 Å, order 0.80", "Si–Cl 2.37 Å, order 0.67"], "other_bonds_between_the_two": ["Ir–Si 2.73 Å, order 0.33"], "charge_on_the_first_reactants_atoms_e": -0.01, "structure_Å": "Ir 0.00 0.00 0.00; C -1.78 -0.66 0.55; O -2.81 -1.03 0.84; C 0.96 -0.13 1.75; O 1.61 -0.29 2.67; C 0.40 -1.36 -1.21; O 0.69 -2.19 -1.95; Cl -0.75 2.32 0.10; C -2.22 2.89 -2.39; H -2.53 2.88 -3.45; H -1.69 3.84 -2.19; H -3.12 2.87 -1.77; Si -1.11 1.41 -2.05; H 1.39 0.60 -0.56; C -2.21 0.00 -2.66; H -3.03 -0.19 -1.95; H -2.67 0.30 -3.61; H -1.66 -0.94 -2.81; C 0.44 1.64 -3.05; H 0.18 2.10 -4.02; H 0.97 0.69 -3.23; H 1.13 2.32 -2.53"}], "lowest_complexes_found": [{"what": "an intermediate that of the reacting bonds has only the old Ir–Cl and the new Ir–H", "enthalpy_over_the_free_reactants_at_298_K_kJ_mol": {"ωB97M-V": -68.7, "PW6B95-D3(BJ)": -47.7, "PBE0-D3(BJ)": -61.9, "r²SCAN-D4": -57.5, "range": "21.0 kJ/mol, 36% of their mean size", "signs": "agree"}, "entropy_at_298_K_J_mol_K": -175.7, "parting": ["Ir–Cl 2.39 Å, order 0.67", "Si–H 2.66 Å, order 0.09"], "forming": ["Ir–H 1.61 Å, order 0.77", "Si–Cl 3.22 Å, order 0.08"], "other_bonds_between_the_two": ["Ir–Si 2.44 Å, order 0.67"], "charge_on_the_first_reactants_atoms_e": 0.07}]}], "rates": {"°C": [100, 200, 300, 400], "log10_rate_constant_cm3_per_molecule_and_s": {"ωB97M-V": [-19.8, -19.0, -18.4, -18.0], "PW6B95-D3(BJ)": [-21.3, -20.2, -19.4, -18.8], "PBE0-D3(BJ)": [-19.6, -18.8, -18.2, -17.8], "r²SCAN-D4": [-19.7, -18.9, -18.3, -17.9], "range": [1.7, 1.4, 1.2, 1.0]}, "ωB97M-V_log10_chance_per_collision": [-10.3, -9.5, -8.9, -8.5], "ωB97M-V_limited_at_300_°C_by": "a saddle", "ωB97M-V_tunnelling_factor_at_the_highest_saddle": [1.0, 1.0, 1.0, 1.0]}, "run_times": ["search over shapes, conformers and spins, with the learned potential OrbMol-v2, 4 runs (8 to 14 atoms): 17 to 33 s each on 4 vCPUs (AMD EPYC, Intel Xeon).", "ωB97X-D3(BJ) relaxations and vibrations, and single points in four functionals, in PySCF, 2 runs (8 atoms): 1,010 to 3,676 s each on 16 vCPUs (AMD EPYC, Intel Xeon).", "ωB97X-D3(BJ) relaxations and vibrations, and single points in four functionals, in PySCF (14 atoms): 213 s on 4 vCPUs (AMD EPYC).", "ωB97X-D3(BJ) relaxations and vibrations, and single points in four functionals, in PySCF (14 atoms): 279 s on 8 vCPUs (Intel Xeon).", "search for a reaction's path, with the learned potential OrbMol-v2, 2 runs (22 atoms): 611 to 1,000 s each on 16 vCPUs (AMD EPYC, Intel Xeon).", "ωB97X-D3(BJ) saddle search and vibrations, and single points in four functionals, in PySCF, 2 runs (22 atoms): 2,014 to 2,280 s each on 16 vCPUs (AMD EPYC, Intel Xeon).", "ωB97X-D3(BJ) relaxation of a complex, its vibrations, and single points in four functionals, in PySCF (22 atoms): 2,961 s on 16 vCPUs (Intel Xeon).", "CCSD(T) in a triple-zeta basis, and MP2 in that and a quadruple-zeta one, in PySCF, 3 runs (8 to 14 atoms): 504 to 1,254 s each on 16 vCPUs (AMD EPYC, Intel Xeon).", "CCSD(T) in a triple-zeta basis, and MP2 in that and a quadruple-zeta one, in PySCF (14 atoms): 525 s on 8 vCPUs (Intel Xeon)."]}